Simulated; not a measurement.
{"formula": "Ra3SrTe4", "space_group": "Cmmm", "property": "orbital make-up of the electronic states", "method": {"name": "r²SCAN+rVV10, with Löwdin's projections of the states", "program": "our DFT code", "known_error": "In our tests on 61 crystals, our DFT code and VASP agreed within 0.05 eV on a centre and 1 point on a share nine times in ten, but another choice of orbitals often changes a share by 10 to 60% of itself, and typically moves a centre by 0.1 eV, or by 0.3 for an early metal's d and 0.7 for a metal's p."}, "notes": ["Our DFT code projects the states on free atoms' orbitals, made orthogonal by Löwdin's method, and our own script averages over energy, so counts and shares are approximate.", "A shell's centre is the mean energy of the middle 80% of its filled states, over all its element's atoms, and its marks are the means around their 10% and 90% points. Its count includes its share of the bonds, so a formally empty shell has one too.", "Energies are from the valence-band top, and states are counted down to −17 eV. A shell may have gaps between its marks, so its centre is a mean and needn't be a level. Weight in a distant band can pull a mark far out, and the centre too.", "The shares of the highest filled and the lowest empty state are means over any states that are degenerate with them. Those within 0.3 eV can differ, since a flatter band nearby can outweigh that state.", "The rest of the states lies in shells that aren't named, such as most elements' outer s, or in no orbital, as between the atoms. Most metals' empty p shells aren't projected on, so their neighbours' counts and shares take in part of that weight.", "The empty d shells of Ra and Sr are projected on for the shares, and not for the counts.", "The d shells of Ra and Sr are wide enough to take in part of the neighbours' states, so their weight in the filled states can be too high.", "These states are calculated without spin–orbit coupling, which would split Te 5p.", "The remaining notes are on the crystal's structure and ground state.", "Nearly all the compounds of Ra from which the hull is built are copies of like elements' compounds, so a missing competing phase is likelier than usual.", "The gap in r²SCAN+rVV10 is typically 20 to 30% too narrow, by our tests.", "With spin–orbit coupling a gap in r²SCAN+rVV10 is usually too narrow, so it needn't be nearer the real one than the gap without."], "values": {"filled_shells": {"Te 5s": {"electrons_per_atom": 1.9, "centre_eV": -9.28, "lower_mark_eV": -10.9, "upper_mark_eV": -8.9}, "Te 5p": {"electrons_per_atom": 5.4, "centre_eV": -0.92, "lower_mark_eV": -1.8, "upper_mark_eV": -0.4}}, "shares_within_0.3_eV_of_the_valence_band_top_percent": {"Te 5p": 89, "Ra 6d": 6, "Sr 4d": 1, "the rest": 3}, "shares_within_0.3_eV_of_the_conduction_band_bottom_percent": {"Ra 6d": 77, "Sr 4d": 18, "Te 5p": 3, "the rest": 2}, "shares_of_the_highest_filled_state_percent": {"Te 5p": 97, "the rest": 3}, "shares_of_the_lowest_empty_state_percent": {"Ra 6d": 80, "Sr 4d": 18, "the rest": 2}}, "structure": {"cell": {"a": 10.027, "b": 14.169, "c": 5.008}, "sites": [["Ra", "2a", 0, 0, 0], ["Ra", "4f", 0.25, 0.25, 0.5], ["Sr", "2b", 0.5, 0, 0], ["Te", "4h", 0.2631, 0, 0.5], ["Te", "4i", 0, 0.257, 0]], "relaxed_in": "r²SCAN+rVV10", "starting_structure": "a guess, made by putting other elements into another crystal's structure, with its cell estimated from like compounds, by learned potentials and a fit to DFT's volumes"}, "ground_state": {"method": "r²SCAN+rVV10", "program": "our DFT code", "energy_above_hull_meV_per_atom": 22, "magnetic_order": "none"}, "run_times": {"this_property": ["Our DFT code, r²SCAN+rVV10 single point with density of states, 2 runs (8 atoms, 45 k-points, 539-point k-mesh for the density of states): 39 to 40 s each on 16 vCPUs (Intel Xeon).", "Of these, the runs added for the analysis of the shells (methods run: r²SCAN+rVV10) used 10 vCPU-minutes.", "Of these, the runs added for the analysis of the band edges (methods run: r²SCAN+rVV10) used 11 vCPU-minutes.", "A calculation may also rest on runs that weren't added for it."]}}